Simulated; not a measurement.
{"material": "C2/c SrSiO₃(11-1) on I4/mmm Ba₄As₂O(001)", "family": "junctions of semiconductors and insulators", "design": {"substrate": "Ba4As2O", "film": "SrSiO3", "fit": 1}, "method": "One abrupt interface between two stoichiometric slabs in vacuum, at 0 K, with the film strained to the substrate. Indices are on the axes of each space group's standard setting. Each crystal was relaxed beforehand in r²SCAN+rVV10 in VASP. The learned potential PET-MAD ranked its faces and endings, and with D3 chose the arrangement, and but for magnetic metals and some other magnets set the film's thinning and inner displacements and each slab's far face, which DFT holds as they are. r²SCAN+rVV10 in our DFT code (PAW, 480 eV, dipole correction) relaxed up to 6 Å on each side of the interface, and the same atoms of each slab alone, for up to three pairs of endings. The values are those of the pair with the highest work of separation less the cost of its two cuts, which is the potential's less what the bare slabs gain in DFT. Band edges are those of the unstrained bulk crystals in HSE06, plus any spin–orbit shift from r²SCAN in VASP, lined up by the atoms' potentials in each slab's middle, and followed to the interface along any field there.", "check_against_measurements": {"summary": "The valence offsets were compared with published measurements on 103 pairs, whatever face was measured, and the conduction offsets on 40, many of them derived from measured gaps. They were 0.91 and 0.93 eV off (root mean square). Half of the valence offsets were within 0.38 eV, but 19 missed by over 1 eV, and the worst by 3.9 eV. Sorted afterwards, those with a face that is said to be made neutral by a partly filled plane, or with a warning of a field, did no better than predicting no change, and those with a gap of over 6 eV were about 1.2 eV off. The work and the dipole are unchecked. About a fifth of the library was added after this comparison: most of its magnets, ordered alloys and semimetals, every crystal of over 24 atoms, and those with Pr, Nd or a noble gas.", "properties": {"valence offset": {"bar": "missed, with a mean error in a change of 0.92 eV, against a bar of 0.35 and 1.76 for predicting no change", "least_change_taken_as_resolved": "0.95 eV"}, "conduction offset": {"bar": "missed, with a mean error in a change of 0.70 eV, against a bar of 0.35 and 1.42 for predicting no change", "least_change_taken_as_resolved": "0.95 eV"}}}, "known_limit": "Our DFT code often warns that a k-mesh, which is shifted off Γ, lacks the crystal's symmetry. For 107 bulk crystals with that warning, the HSE06 gaps were within 0.1 eV of VASP's. Its effect on the slabs is untested.", "warnings": ["Only those faces of SrSiO₃ that have small cells were tried, so it may have one of lower energy.", "Nothing tests how far the two crystals would react in time, or whether this interface could be grown. Other faces, endings or oxygen contents can give very different values."], "caution": "Some of these results are doubtful; see the notes after them.", "substrate": {"formula": "Ba4As2O", "space_group": "I4/mmm", "lattice_lengths_A": [5.136, 5.136, 17.242], "face": "(001)", "cells_in_the_ending": 1, "outer_planes_before_relaxing": "Ba, As at 0.7 Å", "on_the_relaxed_bare_face": "each element's outermost atom lies at a depth of 0.0 Å for Ba, 0.7 Å for As and 2.5 Å for O", "hse06_gap_eV": 1.13, "r2scan_rvv10_gap_without_spin_orbit_coupling_eV": 0.94, "spin_orbit_coupling_included": true, "bare_ionisation_energy_eV": 3.34, "bare_electron_affinity_eV": 2.21}, "film": {"formula": "SrSiO3", "space_group": "C2/c", "lattice_lengths_A": [12.29, 7.119, 10.878], "face": "(11-1)", "cells_in_the_ending": 1, "outer_planes_before_relaxing": "O, SiO₂ at 1.2 Å, Sr₂ at 1.6 Å, O₂ at 2.0 Å (the cut goes through a plane of SrSiO₃, and leaves it partly filled, with SrSiO₂)", "on_the_relaxed_bare_face": "each element's outermost atom lies at a depth of 0.0 Å for O, 0.9 Å for Si and 1.5 Å for Sr", "note": "The lattice lengths are the unstrained crystal's, and the bare levels the strained film's.", "hse06_gap_eV": 6.46, "r2scan_rvv10_gap_without_spin_orbit_coupling_eV": 5.24, "spin_orbit_coupling_included": true, "bare_ionisation_energy_eV": 8.0, "bare_electron_affinity_eV": 1.55}, "fit": "2 cells of SrSiO₃(11-1) on 6 of Ba₄As₂O(001), with [1-10] along [1-10], in 158.3 Å² and 366 atoms; the film is strained by +2.3% and −0.5% in the plane and −0.4% along its normal", "values": {"valence_offset_eV": -4.74, "conduction_offset_eV": 0.59, "work_of_separation_J_per_m2": 0.56, "shortest_distance_across_A": 2.55, "interface_dipole_eV": -0.07, "alignment": "straddling (type I), with the lower conduction edge in Ba₄As₂O and the higher valence edge in Ba₄As₂O"}, "standard_errors": {}, "definitions": {"valence_offset_eV": "The film's valence edge less the substrate's.", "conduction_offset_eV": "The film's conduction edge less the substrate's.", "work_of_separation_J_per_m2": "The energy to part the interface into two relaxed slabs, with the film still strained.", "shortest_distance_across_A": "The shortest distance between an atom of the substrate and one of the film.", "interface_dipole_eV": "How far joining raises the film's levels against the substrate's, from where a common vacuum level puts them."}, "search": ["the learned potential PET-MAD, with D3's dispersion, relaxed 32 placings, and has a work of separation of 0.66 J/m² for this one", "Ba₄As₂O ends, before relaxing and in one cell of its face, in Ba, As at 0.7 Å", "SrSiO₃ ends, before relaxing and in one cell of its face, in O, SiO₂ at 1.2 Å, Sr₂ at 1.6 Å, O₂ at 2.0 Å (the cut goes through a plane of SrSiO₃, and leaves it partly filled, with SrSiO₂)"], "other_endings": [], "bonding": "shortest distance across 2.55 Å (O–Ba, the film's atom first); contacts within 1.17 times their covalent radii and 0.7 Å of both atoms' shortest: O–Ba 4.4 per nm² at 2.55–3.17 Å, Sr–As 1.9 per nm² at 3.10–3.24 Å, Si–Ba 0.6 per nm² at 3.40 Å, Sr–Ba 0.6 per nm² at 3.68 Å", "structure": {"cell_A": [[5.136, 5.136, 0.0], [-15.408, 15.408, 0.0], [0.0, 0.0, 64.0]], "symbols": "Ba As Ba Ba O As Ba Ba As Ba Ba O As Ba Ba As Ba Ba O As Ba Ba As Ba Ba O As Ba Ba As Ba Ba O As Ba Ba As Ba Ba O As Ba Ba As Ba Ba O As Ba Ba As Ba Ba O As Ba Ba As Ba Ba O As Ba Ba As Ba Ba O As Ba Ba As Ba Ba O As Ba Ba As Ba Ba O As Ba Ba As Ba Ba O As Ba Ba As Ba Ba O As Ba Ba As Ba Ba O As Ba Ba As Ba Ba O As Ba Ba As Ba Ba O As Ba Ba As Ba Ba O As Ba O O Si O Sr Sr O O O Si O Si O O Sr Sr O O Si O Si O O O Sr Sr O O Si O O Si O O Sr Sr O O O Si O Si O O Sr Sr O O Si O Si O O O Sr Sr O O Si O O Si O O Sr Sr O O O Si O Si O O Sr Sr O O Si O Si O O O Sr Sr O O Si O O Si O O Sr Sr O O O Si O Si O O Sr Sr O O Si O Si O O O Sr Sr O Si O O O O Si O Sr Sr O O O Si O Si O O Sr Sr O O Si O Si O O O Sr Sr O O Si O O Si O O Sr Sr O O O Si O Si O O Sr Sr O O Si O Si O O O Sr Sr O O Si O O Si O O Sr Sr O O O Si O Si O O Sr Sr O O Si O Si O O O Sr Sr O O Si O O Si O O Sr Sr O O O Si O Si O O Sr Sr O O Si O Si O O O Sr Sr O Si O O", "substrate_atoms": 126, "positions_from_the_learned_potential_A": [[-10.27, 10.29, 7.66], [-7.71, 12.84, 8.39], [-7.71, 10.27, 10.64], [-10.28, 12.85, 10.64], [-10.27, 10.28, 10.22], [-7.7, 12.84, 13.13], [-10.27, 10.27, 13.81], [-7.7, 12.84, 16.39], [-10.27, 10.27, 17.07], [-10.27, 12.84, 19.41], [-7.7, 10.27, 19.41], [-7.7, 12.84, 19.41], [-10.27, 10.27, 21.75], [-7.7, 12.84, 22.43], [-10.27, 10.27, 25.01], [-7.7, 12.84, 25.69], [-7.73, 10.42, 28.36], [-10.35, 12.82, 27.96], [-10.26, 10.32, 27.55], [-6.99, 12.17, 31.17], [-4.4, 14.37, 32.03], [-10.27, 15.42, 7.66], [-7.71, 17.97, 8.39], [-7.71, 15.41, 10.64], [-10.28, 17.98, 10.64], [-10.27, 15.41, 10.22], [-12.84, 12.84, 13.13], [-10.27, 15.41, 13.81], [-12.84, 12.84, 16.39], [-10.27, 15.41, 17.07], [-10.27, 17.98, 19.41], [-7.7, 15.41, 19.41], [-12.84, 12.84, 19.41], [-10.27, 15.41, 21.75], [-12.84, 12.84, 22.43], [-10.27, 15.41, 25.01], [-12.84, 12.84, 25.69], [-7.68, 15.52, 28.07], [-9.92, 17.95, 29.95], [-10.11, 15.3, 29.17], [-11.76, 11.91, 30.81], [-9.47, 14.29, 31.42], [-5.13, 5.15, 7.66], [-2.57, 7.7, 8.39], [-2.57, 5.14, 10.64], [-5.14, 7.71, 10.64], [-5.13, 5.14, 10.22], [-2.57, 7.7, 13.13], [-5.14, 5.14, 13.81], [-2.57, 7.7, 16.39], [-5.14, 5.14, 17.07], [-5.14, 7.7, 19.41], [-2.57, 5.14, 19.41], [-2.57, 7.7, 19.41], [-5.14, 5.14, 21.75], [-2.57, 7.7, 22.43], [-5.14, 5.14, 25.01], [-2.57, 7.7, 25.69], [-2.57, 5.26, 27.87], [-5.28, 7.77, 27.82], [-5.13, 5.14, 27.81], [-2.58, 7.65, 30.02], [-5.21, 5.4, 30.68], [-5.13, 10.29, 7.66], [-2.57, 12.84, 8.39], [-2.57, 10.27, 10.64], [-5.14, 12.85, 10.64], [-5.13, 10.28, 10.22], [-2.57, 12.84, 13.13], [-5.14, 10.27, 13.81], [-2.57, 12.84, 16.39], [-5.14, 10.27, 17.07], [-5.14, 12.84, 19.41], [-2.57, 10.27, 19.41], [-2.57, 12.84, 19.41], [-5.14, 10.27, 21.75], [-2.57, 12.84, 22.43], [-5.14, 10.27, 25.01], [-2.57, 12.84, 25.69], [-2.58, 10.19, 27.78], [-5.1, 12.91, 28.11], [-5.17, 10.34, 27.78], [-7.59, 7.61, 30.07], [-4.49, 10.05, 30.94], [0.0, 0.01, 7.66], [2.56, 2.57, 8.39], [-12.84, 15.41, 10.64], [-0.0, 2.57, 10.64], [0.0, 0.0, 10.22], [2.57, 2.57, 13.13], [0.0, 0.0, 13.81], [2.57, 2.57, 16.39], [0.0, 0.0, 17.07], [-0.0, 2.57, 19.41], [-12.84, 15.41, 19.41], [2.57, 2.57, 19.41], [0.0, 0.0, 21.75], [2.57, 2.57, 22.43], [0.0, 0.0, 25.01], [2.57, 2.57, 25.69], [-12.8, 15.65, 28.74], [-0.28, 2.5, 28.38], [-10.22, 20.45, 29.15], [2.04, 2.86, 30.85], [4.35, 5.91, 31.84], [0.0, 5.15, 7.66], [2.56, 7.7, 8.39], [2.57, 5.14, 10.64], [-0.0, 7.71, 10.64], [0.0, 5.14, 10.22], [-2.57, 2.57, 13.13], [-0.0, 5.14, 13.81], [-2.57, 2.57, 16.39], [-0.0, 5.14, 17.07], [-0.0, 7.7, 19.41], [2.57, 5.14, 19.41], [-2.57, 2.57, 19.41], [-0.0, 5.14, 21.75], [-2.57, 2.57, 22.43], [-0.0, 5.14, 25.01], [-2.57, 2.57, 25.69], [2.68, 4.74, 28.27], [0.16, 7.68, 28.01], [0.04, 5.08, 28.37], [-2.89, 2.9, 30.56], [-0.31, 5.46, 30.96], [-1.86, 8.2, 56.34], [0.29, 6.48, 55.46], [-0.66, 7.77, 55.43], [0.46, 9.01, 55.19], [2.5, 7.44, 54.83], [-3.75, 8.39, 54.86], [-0.22, 3.11, 54.61], [-4.65, 6.37, 54.22], [-1.44, 7.58, 53.9], [-4.29, 4.86, 53.93], [-5.88, 9.07, 53.72], [-7.27, 9.84, 53.56], [-2.83, 4.39, 53.43], [-8.43, 8.63, 53.32], [-0.45, 5.28, 53.27], [-1.65, 11.77, 52.92], [-0.21, 9.59, 52.69], [1.87, 6.23, 52.66], [-1.46, 8.49, 52.53], [-2.8, 9.38, 52.61], [3.3, 5.8, 52.09], [0.56, 2.96, 52.1], [-4.05, 12.06, 51.52], [-1.04, 7.54, 51.34], [-4.83, 9.78, 51.2], [1.51, 8.46, 51.05], [-1.44, 1.74, 50.88], [-5.92, 7.29, 50.83], [-0.31, 2.97, 50.67], [-1.14, 4.32, 50.61], [-4.07, 5.38, 49.81], [-4.9, 6.74, 49.74], [-7.01, 10.18, 49.52], [-3.76, 7.95, 49.52], [-1.59, 6.39, 49.32], [-2.96, 12.77, 49.21], [0.89, 7.39, 48.95], [-3.74, 10.46, 48.83], [-5.76, 6.67, 48.31], [-3.37, 9.01, 48.29], [2.74, 5.56, 47.88], [1.38, 6.38, 47.82], [-1.92, 8.62, 47.74], [0.15, 5.26, 47.62], [0.4, 9.52, 47.35], [-6.02, 10.81, 47.35], [-4.48, 8.64, 47.08], [-2.41, 5.29, 46.97], [-5.71, 7.53, 46.88], [-7.08, 8.34, 46.82], [-0.96, 4.9, 46.42], [1.43, 7.24, 46.39], [-0.59, 3.45, 45.88], [-5.22, 6.52, 45.76], [3.76, 6.27, 45.5], [-2.74, 7.52, 45.38], [-0.57, 5.96, 45.19], [-5.03, 11.42, 45.18], [0.57, 7.17, 44.96], [-0.26, 8.52, 44.89], [-3.18, 9.57, 44.13], [-4.01, 10.93, 44.06], [1.59, 6.67, 43.85], [-2.87, 12.14, 43.84], [-0.7, 10.58, 43.65], [0.51, 4.12, 43.53], [-3.35, 6.44, 43.27], [-0.28, 1.81, 43.15], [-4.86, 10.86, 42.63], [-7.61, 8.06, 42.61], [-1.5, 4.62, 42.2], [-2.86, 5.43, 42.14], [-6.17, 7.67, 42.06], [-4.1, 4.32, 41.94], [-3.84, 8.58, 41.67], [2.58, 7.29, 41.67], [-3.58, 12.84, 41.41], [-1.51, 9.48, 41.29], [-4.82, 11.72, 41.2], [1.52, 4.83, 41.14], [-0.07, 9.09, 40.74], [-2.82, 6.3, 40.72], [0.31, 7.64, 40.2], [-4.33, 10.71, 40.08], [-0.48, 5.33, 39.82], [-1.84, 11.71, 39.7], [-4.81, 5.02, 39.51], [-1.57, 2.78, 39.5], [-3.68, 6.22, 39.28], [-4.5, 7.58, 39.22], [-7.46, 8.64, 38.32], [-0.55, 2.31, 38.37], [-2.68, 5.68, 38.16], [0.55, 3.55, 38.14], [-4.94, 9.65, 38.01], [1.39, 8.3, 37.9], [-2.45, 10.53, 37.7], [0.57, 6.04, 37.4], [-1.39, 2.28, 36.91], [0.98, 4.58, 36.91], [-0.65, 8.74, 36.39], [-2.0, 9.62, 36.5], [-5.32, 11.91, 36.36], [-3.24, 8.54, 36.24], [-2.96, 12.88, 35.95], [-1.79, 6.33, 36.09], [-0.09, 4.25, 35.65], [-5.75, 8.65, 35.45], [-1.28, 3.09, 35.44], [-2.65, 3.91, 35.34], [-4.29, 8.2, 34.97], [-1.99, 10.63, 35.19], [-3.92, 6.69, 34.62], [-0.7, 2.09, 34.35], [0.42, 9.66, 34.25], [-6.08, 10.91, 34.12], [-3.85, 9.26, 33.76], [-2.73, 10.54, 33.7], [-3.7, 11.8, 33.56], [-1.53, 10.19, 32.74], [-9.56, 15.9, 56.34], [-7.41, 14.18, 55.46], [-8.36, 15.47, 55.43], [-7.24, 16.71, 55.19], [-5.2, 15.14, 54.83], [-11.45, 16.1, 54.86], [-7.93, 10.81, 54.61], [-12.35, 14.07, 54.22], [-9.14, 15.28, 53.9], [-11.99, 12.56, 53.93], [-13.59, 16.77, 53.72], [0.43, 2.13, 53.56], [-10.54, 12.1, 53.43], [-0.73, 0.92, 53.32], [-8.16, 12.99, 53.27], [-9.35, 19.47, 52.92], [-7.91, 17.29, 52.69], [-5.83, 13.94, 52.66], [-9.16, 16.2, 52.53], [-10.5, 17.09, 52.61], [-4.4, 13.5, 52.09], [-7.15, 10.66, 52.1], [3.66, 4.35, 51.52], [-8.75, 15.24, 51.34], [-12.53, 17.48, 51.2], [-6.19, 16.16, 51.05], [-9.14, 9.44, 50.88], [-13.62, 14.99, 50.83], [-8.01, 10.67, 50.67], [-8.84, 12.02, 50.61], [-11.77, 13.09, 49.81], [-12.6, 14.44, 49.74], [0.7, 2.48, 49.52], [-11.47, 15.65, 49.52], [-9.3, 14.09, 49.32], [4.75, 5.07, 49.21], [-6.81, 15.09, 48.95], [-11.45, 18.16, 48.83], [-13.46, 14.37, 48.31], [-11.07, 16.71, 48.29], [-4.96, 13.27, 47.88], [-6.32, 14.08, 47.82], [-9.63, 16.32, 47.74], [-7.56, 12.97, 47.62], [-7.3, 17.23, 47.35], [1.69, 3.1, 47.35], [-12.18, 16.35, 47.08], [-10.11, 13.0, 46.97], [-13.41, 15.24, 46.88], [0.63, 0.64, 46.82], [-8.67, 12.6, 46.42], [-6.28, 14.94, 46.39], [-8.29, 11.16, 45.88], [-12.93, 14.22, 45.76], [-3.94, 13.98, 45.5], [-10.44, 15.22, 45.38], [-8.27, 13.66, 45.19], [2.67, 3.72, 45.18], [-7.14, 14.87, 44.96], [-7.96, 16.23, 44.89], [-10.88, 17.28, 44.13], [-11.71, 18.63, 44.06], [-6.11, 14.37, 43.85], [-10.57, 19.84, 43.84], [-8.41, 18.29, 43.65], [-7.2, 11.83, 43.53], [-11.05, 14.15, 43.27], [-7.98, 9.51, 43.15], [2.84, 3.16, 42.63], [0.09, 0.36, 42.61], [-9.2, 12.32, 42.2], [-10.57, 13.14, 42.14], [-13.87, 15.38, 42.06], [-11.8, 12.02, 41.94], [-11.54, 16.28, 41.67], [-5.12, 15.0, 41.67], [4.12, 5.13, 41.41], [-9.22, 17.19, 41.29], [2.89, 4.02, 41.2], [-6.18, 12.53, 41.14], [-7.77, 16.79, 40.74], [-10.52, 14.0, 40.72], [-7.4, 15.35, 40.2], [-12.03, 18.41, 40.08], [-8.19, 13.03, 39.82], [-9.55, 19.42, 39.7], [-12.52, 12.72, 39.51], [-9.27, 10.48, 39.5], [-11.38, 13.93, 39.28], [-12.2, 15.28, 39.22], [0.3, 0.96, 38.38], [-8.28, 10.01, 38.35], [-10.38, 13.37, 38.17], [-7.14, 11.22, 38.13], [-12.63, 17.36, 38.0], [-6.35, 16.03, 37.87], [-10.07, 18.37, 37.55], [-7.15, 13.75, 37.46], [-9.18, 10.04, 36.92], [-6.75, 12.3, 36.93], [-8.33, 16.4, 36.44], [-9.63, 17.33, 36.43], [2.43, 4.15, 36.41], [-10.91, 16.27, 36.28], [4.79, 5.09, 36.03], [-9.46, 14.06, 36.15], [-7.86, 12.0, 35.69], [-13.4, 16.21, 35.47], [-9.08, 10.86, 35.47], [-10.43, 11.66, 35.26], [-11.91, 15.87, 35.0], [-9.55, 18.19, 35.01], [-11.41, 14.43, 34.53], [-8.49, 9.82, 34.4], [-12.42, 12.42, 33.84], [1.76, 2.99, 34.08], [-11.55, 16.97, 33.82], [-10.52, 18.24, 33.64], [4.01, 4.16, 33.79], [-9.51, 18.06, 32.44]], "relaxed_positions_A": [[-10.27, 10.29, 7.66], [-7.71, 12.84, 8.39], [-7.71, 10.27, 10.64], [-10.28, 12.85, 10.64], [-10.27, 10.28, 10.22], [-7.7, 12.84, 13.13], [-10.27, 10.27, 13.81], [-7.7, 12.84, 16.39], [-10.27, 10.27, 17.07], [-10.27, 12.84, 19.41], [-7.7, 10.27, 19.41], [-7.7, 12.84, 19.41], [-10.27, 10.27, 21.75], [-7.7, 12.84, 22.43], [-10.27, 10.27, 25.01], [-7.7, 12.84, 25.69], [-7.73, 10.45, 28.37], [-10.37, 12.82, 27.91], [-10.28, 10.33, 27.57], [-7.07, 12.28, 31.24], [-4.45, 14.46, 31.95], [-10.27, 15.42, 7.66], [-7.71, 17.97, 8.39], [-7.71, 15.41, 10.64], [-10.28, 17.98, 10.64], [-10.27, 15.41, 10.22], [-12.84, 12.84, 13.13], [-10.27, 15.41, 13.81], [-12.84, 12.84, 16.39], [-10.27, 15.41, 17.07], [-10.27, 17.98, 19.41], [-7.7, 15.41, 19.41], [-12.84, 12.84, 19.41], [-10.27, 15.41, 21.75], [-12.84, 12.84, 22.43], [-10.27, 15.41, 25.01], [-12.84, 12.84, 25.69], [-7.69, 15.5, 28.06], [-9.93, 17.95, 29.93], [-10.16, 15.3, 29.12], [-11.81, 11.95, 30.8], [-9.62, 14.32, 31.39], [-5.13, 5.15, 7.66], [-2.57, 7.7, 8.39], [-2.57, 5.14, 10.64], [-5.14, 7.71, 10.64], [-5.13, 5.14, 10.22], [-2.57, 7.7, 13.13], [-5.14, 5.14, 13.81], [-2.57, 7.7, 16.39], [-5.14, 5.14, 17.07], [-5.14, 7.7, 19.41], [-2.57, 5.14, 19.41], [-2.57, 7.7, 19.41], [-5.14, 5.14, 21.75], [-2.57, 7.7, 22.43], [-5.14, 5.14, 25.01], [-2.57, 7.7, 25.69], [-2.57, 5.22, 27.88], [-5.22, 7.77, 27.81], [-5.13, 5.13, 27.86], [-2.56, 7.64, 30.07], [-5.24, 5.34, 30.63], [-5.13, 10.29, 7.66], [-2.57, 12.84, 8.39], [-2.57, 10.27, 10.64], [-5.14, 12.85, 10.64], [-5.13, 10.28, 10.22], [-2.57, 12.84, 13.13], [-5.14, 10.27, 13.81], [-2.57, 12.84, 16.39], [-5.14, 10.27, 17.07], [-5.14, 12.84, 19.41], [-2.57, 10.27, 19.41], [-2.57, 12.84, 19.41], [-5.14, 10.27, 21.75], [-2.57, 12.84, 22.43], [-5.14, 10.27, 25.01], [-2.57, 12.84, 25.69], [-2.55, 10.24, 27.76], [-5.06, 12.93, 28.08], [-5.14, 10.33, 28.07], [-7.56, 7.64, 30.09], [-4.56, 10.08, 30.8], [0.0, 0.01, 7.66], [2.56, 2.57, 8.39], [-12.84, 15.41, 10.64], [-0.0, 2.57, 10.64], [0.0, 0.0, 10.22], [2.57, 2.57, 13.13], [0.0, 0.0, 13.81], [2.57, 2.57, 16.39], [0.0, 0.0, 17.07], [0.0, 2.57, 19.41], [-12.84, 15.41, 19.41], [2.57, 2.57, 19.41], [0.0, 0.0, 21.75], [2.57, 2.57, 22.43], [0.0, 0.0, 25.01], [2.57, 2.57, 25.69], [-12.79, 15.63, 28.69], [-0.22, 2.49, 28.28], [-10.22, 20.46, 29.16], [2.05, 2.83, 30.83], [4.44, 5.88, 31.73], [0.0, 5.15, 7.66], [2.56, 7.7, 8.39], [2.57, 5.14, 10.64], [-0.0, 7.71, 10.64], [0.0, 5.14, 10.22], [-2.57, 2.57, 13.13], [0.0, 5.14, 13.81], [-2.57, 2.57, 16.39], [0.0, 5.14, 17.07], [0.0, 7.7, 19.41], [2.57, 5.14, 19.41], [-2.57, 2.57, 19.41], [0.0, 5.14, 21.75], [-2.57, 2.57, 22.43], [0.0, 5.14, 25.01], [-2.57, 2.57, 25.69], [2.7, 4.77, 28.24], [0.11, 7.66, 27.97], [0.06, 5.04, 28.32], [-2.88, 2.84, 30.54], [-0.27, 5.4, 30.88], [-1.89, 8.26, 56.27], [0.26, 6.54, 55.39], [-0.69, 7.83, 55.35], [0.44, 9.07, 55.12], [2.47, 7.5, 54.75], [-3.77, 8.45, 54.79], [-0.25, 3.17, 54.54], [-4.68, 6.43, 54.15], [-1.47, 7.64, 53.83], [-4.32, 4.92, 53.86], [-5.91, 9.13, 53.65], [-7.3, 9.9, 53.49], [-2.86, 4.45, 53.36], [-8.46, 8.68, 53.25], [-0.48, 5.34, 53.2], [-1.67, 11.82, 52.85], [-0.24, 9.65, 52.62], [1.85, 6.29, 52.59], [-1.48, 8.55, 52.46], [-2.83, 9.44, 52.54], [3.27, 5.85, 52.02], [0.53, 3.02, 52.03], [-4.07, 12.12, 51.45], [-1.07, 7.6, 51.27], [-4.86, 9.84, 51.12], [1.49, 8.52, 50.97], [-1.46, 1.8, 50.81], [-5.95, 7.34, 50.76], [-0.33, 3.02, 50.6], [-1.17, 4.38, 50.54], [-4.1, 5.44, 49.73], [-4.93, 6.79, 49.67], [-7.03, 10.24, 49.45], [-3.79, 8.01, 49.45], [-1.62, 6.45, 49.25], [-2.98, 12.83, 49.13], [0.87, 7.44, 48.88], [-3.77, 10.51, 48.76], [-5.78, 6.73, 48.24], [-3.39, 9.07, 48.22], [2.72, 5.62, 47.81], [1.35, 6.43, 47.75], [-1.95, 8.67, 47.67], [0.12, 5.32, 47.55], [0.38, 9.58, 47.28], [-6.04, 10.86, 47.28], [-4.5, 8.7, 47.01], [-2.44, 5.35, 46.9], [-5.74, 7.59, 46.81], [-7.1, 8.4, 46.75], [-0.99, 4.96, 46.35], [1.4, 7.3, 46.32], [-0.61, 3.51, 45.8], [-5.25, 6.58, 45.69], [3.73, 6.33, 45.43], [-2.76, 7.58, 45.31], [-0.6, 6.02, 45.11], [-5.06, 11.48, 45.11], [0.54, 7.23, 44.89], [-0.29, 8.58, 44.82], [-3.21, 9.63, 44.06], [-4.03, 10.99, 43.99], [1.56, 6.73, 43.77], [-2.9, 12.2, 43.77], [-0.73, 10.64, 43.57], [0.48, 4.18, 43.46], [-3.38, 6.5, 43.2], [-0.31, 1.87, 43.08], [-4.89, 10.92, 42.56], [-7.64, 8.12, 42.54], [-1.53, 4.68, 42.13], [-2.89, 5.49, 42.07], [-6.19, 7.73, 41.99], [-4.13, 4.38, 41.87], [-3.87, 8.64, 41.6], [2.55, 7.35, 41.6], [-3.61, 12.89, 41.33], [-1.54, 9.54, 41.22], [-4.84, 11.78, 41.13], [1.49, 4.89, 41.07], [-0.1, 9.15, 40.67], [-2.84, 6.35, 40.64], [0.28, 7.7, 40.13], [-4.36, 10.77, 40.01], [-0.51, 5.39, 39.75], [-1.87, 11.77, 39.63], [-4.84, 5.07, 39.44], [-1.6, 2.83, 39.43], [-3.7, 6.28, 39.21], [-4.53, 7.64, 39.14], [-7.48, 8.67, 38.32], [-0.56, 2.36, 38.31], [-2.68, 5.74, 38.11], [0.54, 3.59, 38.1], [-4.96, 9.7, 37.89], [1.39, 8.35, 37.78], [-2.43, 10.53, 37.7], [0.57, 6.09, 37.4], [-1.4, 2.32, 36.86], [0.97, 4.64, 36.87], [-0.65, 8.76, 36.35], [-2.01, 9.64, 36.46], [-5.32, 11.95, 36.33], [-3.25, 8.56, 36.22], [-2.98, 12.92, 35.83], [-1.82, 6.37, 36.0], [-0.11, 4.33, 35.62], [-5.78, 8.7, 35.47], [-1.29, 3.14, 35.4], [-2.67, 3.95, 35.32], [-4.33, 8.22, 34.96], [-2.02, 10.64, 35.16], [-3.99, 6.7, 34.65], [-0.69, 2.14, 34.32], [0.39, 9.67, 34.18], [-6.11, 10.94, 34.02], [-3.89, 9.28, 33.75], [-2.78, 10.54, 33.66], [-3.73, 11.82, 33.56], [-1.56, 10.19, 32.71], [-9.59, 15.96, 56.27], [-7.44, 14.24, 55.39], [-8.39, 15.53, 55.35], [-7.27, 16.77, 55.12], [-5.23, 15.2, 54.75], [-11.48, 16.16, 54.79], [-7.96, 10.87, 54.54], [-12.38, 14.13, 54.15], [-9.17, 15.34, 53.83], [-12.02, 12.62, 53.86], [-13.61, 16.83, 53.65], [0.41, 2.19, 53.49], [-10.57, 12.16, 53.36], [-0.75, 0.98, 53.25], [-8.19, 13.05, 53.2], [-9.38, 19.53, 52.85], [-7.94, 17.35, 52.62], [-5.86, 13.99, 52.59], [-9.19, 16.25, 52.46], [-10.53, 17.14, 52.54], [-4.43, 13.56, 52.02], [-7.17, 10.72, 52.03], [3.63, 4.41, 51.45], [-8.77, 15.3, 51.27], [-12.56, 17.54, 51.12], [-6.22, 16.22, 50.97], [-9.17, 9.5, 50.81], [-13.65, 15.05, 50.76], [-8.04, 10.73, 50.6], [-8.87, 12.08, 50.54], [-11.8, 13.14, 49.73], [-12.63, 14.5, 49.67], [0.67, 2.53, 49.45], [-11.49, 15.71, 49.45], [-9.33, 14.15, 49.25], [4.72, 5.13, 49.13], [-6.84, 15.15, 48.88], [-11.47, 18.22, 48.76], [-13.49, 14.43, 48.24], [-11.1, 16.77, 48.22], [-4.99, 13.33, 47.81], [-6.35, 14.14, 47.75], [-9.65, 16.38, 47.67], [-7.59, 13.02, 47.55], [-7.33, 17.28, 47.28], [1.66, 3.16, 47.28], [-12.21, 16.41, 47.01], [-10.14, 13.05, 46.9], [-13.44, 15.29, 46.81], [0.6, 0.7, 46.75], [-8.7, 12.66, 46.35], [-6.31, 15.0, 46.32], [-8.32, 11.21, 45.8], [-12.96, 14.28, 45.69], [-3.97, 14.03, 45.43], [-10.47, 15.28, 45.31], [-8.3, 13.72, 45.11], [2.65, 3.78, 45.11], [-7.16, 14.93, 44.89], [-7.99, 16.29, 44.82], [-10.91, 17.34, 44.06], [-11.74, 18.69, 43.99], [-6.14, 14.43, 43.77], [-10.6, 19.9, 43.77], [-8.43, 18.34, 43.57], [-7.23, 11.89, 43.46], [-11.08, 14.2, 43.2], [-8.01, 9.57, 43.08], [2.81, 3.21, 42.56], [0.07, 0.42, 42.54], [-9.23, 12.38, 42.13], [-10.6, 13.19, 42.07], [-13.9, 15.43, 41.99], [-11.83, 12.08, 41.87], [-11.57, 16.34, 41.6], [-5.15, 15.06, 41.6], [4.09, 5.19, 41.33], [-9.25, 17.25, 41.22], [2.86, 4.08, 41.13], [-6.21, 12.59, 41.07], [-7.8, 16.85, 40.67], [-10.55, 14.06, 40.64], [-7.43, 15.41, 40.13], [-12.06, 18.47, 40.01], [-8.21, 13.09, 39.75], [-9.57, 19.47, 39.63], [-12.54, 12.78, 39.44], [-9.3, 10.54, 39.43], [-11.41, 13.99, 39.21], [-12.23, 15.34, 39.14], [0.28, 1.0, 38.37], [-8.29, 10.05, 38.3], [-10.39, 13.45, 38.11], [-7.15, 11.26, 38.1], [-12.65, 17.41, 37.88], [-6.35, 16.08, 37.76], [-10.09, 18.39, 37.54], [-7.15, 13.78, 37.44], [-9.17, 10.06, 36.87], [-6.76, 12.34, 36.89], [-8.34, 16.44, 36.4], [-9.64, 17.37, 36.4], [2.42, 4.2, 36.39], [-10.92, 16.31, 36.23], [4.78, 5.15, 35.95], [-9.45, 14.1, 36.03], [-7.87, 12.02, 35.67], [-13.41, 16.27, 35.42], [-9.1, 10.89, 35.42], [-10.46, 11.71, 35.29], [-11.92, 15.91, 34.94], [-9.57, 18.26, 35.0], [-11.43, 14.47, 34.48], [-8.55, 9.86, 34.35], [-12.46, 12.44, 33.79], [1.74, 3.04, 33.98], [-11.53, 17.01, 33.77], [-10.53, 18.32, 33.62], [3.97, 4.22, 33.79], [-9.51, 18.23, 32.43]], "largest_force_eV_per_A": 0.05}, "notes_on_the_results": {"warnings": ["SrSiO₃'s bare levels, and so the dipole, are those of its partly filled plane, and may be far from a real surface's. So may the line-up, where the crystals hardly bond.", "The joined cell has rearranged, moving an atom of Ba in Ba₄As₂O by 1.9 Å, and another search could end elsewhere.", "The crystals have begun to react or mix, and the values include that. These atoms have lost at least half of their shortest bonds to their own crystal, and are bonded to the other: 1 Ba of Ba₄As₂O (from O to O)."]}, "run_times": ["structure search with the learned potential PET-MAD and D3 (366 atoms): 1,615 s on 16 vCPUs (AMD EPYC).", "r²SCAN+rVV10 potentials and edges of a bulk crystal in our DFT code, 2 runs (7 to 30 atoms): 6 to 16 s each on 16 vCPUs (AMD EPYC).", "HSE06 band edges of a bulk crystal in our DFT code (7 atoms): 10 s on 16 vCPUs (AMD EPYC).", "HSE06 band edges of a bulk crystal in our DFT code (30 atoms): 9 s on 60 vCPUs (AMD EPYC).", "r²SCAN+rVV10 relaxation of a slab in our DFT code (366 atoms): 1,667 s on 60 vCPUs (Intel Xeon).", "r²SCAN+rVV10 single point of a slab in our DFT code (366 atoms): 652 s on 60 vCPUs (Intel Xeon).", "r²SCAN+rVV10 relaxation of a slab in our DFT code, 2 runs (126 to 240 atoms): 676 to 762 s each on 16 vCPUs (Intel Xeon).", "r²SCAN+rVV10 single point of a slab in our DFT code, 2 runs (126 to 240 atoms): 286 to 458 s each on 16 vCPUs (Intel Xeon)."]}